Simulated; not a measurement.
{"material": "Fm-3m Pt(111) on R-3 ZnPdF₆(01-12)", "family": "metals on semiconductors and insulators", "design": {"substrate": "ZnPdF6", "film": "Pt", "fit": 1}, "method": "One abrupt interface between two stoichiometric slabs in vacuum, at 0 K, with the film strained to the substrate. Indices are on the axes of each space group's standard setting. Each crystal was relaxed beforehand in r²SCAN+rVV10 in VASP. The learned potential PET-MAD ranked its faces and endings, and with D3 chose the arrangement, and but for magnetic metals and some other magnets set the film's thinning and inner displacements and each slab's far face, which DFT holds as they are. r²SCAN+rVV10 in our DFT code (PAW, 480 eV, dipole correction) relaxed up to 6 Å on each side of the interface, and the same atoms of each slab alone, for up to three pairs of endings. The values are those of the pair with the highest work of separation less the cost of its two cuts, which is the potential's less what the bare slabs gain in DFT. Band edges are those of the unstrained bulk crystals in HSE06, plus any spin–orbit shift from r²SCAN in VASP, lined up by the atoms' potentials in each slab's middle, and followed to the interface along any field there.", "check_against_measurements": {"summary": "The barriers were compared with published measurements on 249 pairs, whatever face was measured and with a pair's two barriers related by its measured gap, and were 0.45 eV off for electrons and 0.53 for holes (root mean square), with the largest misses on wide gaps. Their differences between two substrates under one metal beat predicting none, though for electrons only narrowly without the gaps of over 5 eV, but those between two metals on one substrate didn't: they were 0.44 eV off against 0.38, though 70% of those measured at 0.2 eV or more had the right sign. The works were compared with those of 62 pairs, mostly from liquid drops on ceramics or glass and then raised by 28% (the median by which the solid metals' calculated surface energies exceed their liquids' measured surface tensions), and were 0.76 J/m² too high on average, most of all on nitrides, SiC and diamond, and their differences were worse than predicting none (1.04 against 0.54 J/m²). The dipole is unchecked. Where two metals' barriers were calculated to differ by 0.65 eV or more, the measured difference was typically a third of that, so a ranking of metals is the calculation's, and may not hold in real contacts. The 25 electron barriers that were calculated at 0.6 eV or less, with 1.5 eV or more for holes, were 0.5 eV too low on average. About a fifth of the library was added after this comparison: most of its magnets, ordered alloys and semimetals, every crystal of over 24 atoms, and those with Pr, Nd or a noble gas. Eleven electron barriers with those metals, seven of them Cr's, were then 0.77 eV off, or 0.43 without Cr on BN, which was 2.2 eV too low. Three more were stopped unfinished.", "properties": {"electron barrier": {"bar": "missed, with an error in a change of substrate of 0.63 eV, against a bar of 0.40 and 1.31 for predicting no change", "least_change_taken_as_resolved": "0.65 eV"}, "hole barrier": {"bar": "missed, with an error in a change of substrate of 0.80 eV, against a bar of 0.40 and 1.71 for predicting no change", "least_change_taken_as_resolved": "0.8 eV"}}, "failed": {"a barrier's change between two metals on one substrate": "an error of 0.44 eV, against a bar of 0.40 and 0.38 for predicting no change", "work of separation": "an error in a change of 1.04 J/m², against a bar of 0.45 and 0.54 for predicting no change"}}, "known_limit": "Against measurements of liquid metals on crystals with a gap, this method's works of separation did worse than predicting no change. They are those of ideal, clean faces, and can be many times the measured ones, above all on diamond, SiC and nitrides. Our DFT code often warns that a k-mesh, which is shifted off Γ, lacks the crystal's symmetry. For 107 bulk crystals with that warning, the HSE06 gaps were within 0.1 eV of VASP's. Its effect on the slabs is untested.", "warnings": ["Nothing tests how far the two crystals would react in time, or whether this interface could be grown. Other faces, endings or oxygen contents can give very different values."], "caution": "Some of these results are doubtful; see the notes after them.", "substrate": {"formula": "ZnPdF6", "space_group": "R-3", "lattice_lengths_A": [4.864, 4.864, 13.649], "face": "(01-12)", "cells_in_the_ending": 1, "outer_planes_before_relaxing": "F, F₂ at 1.2 Å, ZnPd at 1.7 Å, F₂ at 2.3 Å (the cut goes through a plane of F₂, and leaves it partly filled, with F)", "on_the_relaxed_bare_face": "each element's outermost atom lies at a depth of 0.0 Å for F, 1.7 Å for Pd and 1.9 Å for Zn", "hse06_gap_eV": 3.9, "r2scan_rvv10_gap_without_spin_orbit_coupling_eV": 2.19, "spin_orbit_coupling_included": true, "bare_ionisation_energy_eV": 11.02, "bare_electron_affinity_eV": 7.12}, "film": {"formula": "Pt", "space_group": "Fm-3m", "lattice_lengths_A": [3.935, 3.935, 3.935], "face": "(111)", "cells_in_the_ending": 1, "outer_planes_before_relaxing": "Pt, Pt at 2.3 Å", "note": "The lattice lengths are the unstrained crystal's, and the bare levels the strained film's.", "bare_work_function_eV": 5.71}, "fit": "4 cells of Pt(111) on 1 of ZnPdF₆(01-12), with [1-21] along [2-1-10], in 26.0 Å² and 72 atoms; the film is strained by +0.9% and −3.9% in the plane and +2.1% along its normal", "values": {"electron_barrier_eV": 0.65, "hole_barrier_eV": 3.25, "work_of_separation_J_per_m2": 0.8, "shortest_distance_across_A": 2.12, "interface_dipole_eV": -2.06}, "standard_errors": {}, "definitions": {"electron_barrier_eV": "The substrate's conduction edge less the Fermi level.", "hole_barrier_eV": "The Fermi level less the substrate's valence edge.", "work_of_separation_J_per_m2": "The energy to part the interface into two relaxed slabs, with the film still strained.", "shortest_distance_across_A": "The shortest distance between an atom of the substrate and one of the film.", "interface_dipole_eV": "How far joining raises the film's levels against the substrate's, from where a common vacuum level puts them."}, "search": ["the learned potential PET-MAD, with D3's dispersion, relaxed 32 placings, and has a work of separation of 1.07 J/m² for this one", "ZnPdF₆ ends, before relaxing and in one cell of its face, in F, F₂ at 1.2 Å, ZnPd at 1.7 Å, F₂ at 2.3 Å (the cut goes through a plane of F₂, and leaves it partly filled, with F)"], "other_endings": [], "bonding": "shortest distance across 2.12 Å (Pt–F, the film's atom first); contacts within 1.17 times their covalent radii and 0.7 Å of both atoms' shortest: Pt–F 3.8 per nm² at 2.12 Å", "structure": {"cell_A": [[4.864, 0.0, 0.0], [0.0, 5.347, 0.0], [0.0, 0.0, 50.4]], "symbols": "F F F Zn Pd F F F F F F Zn Pd F F F F F F Zn Pd F F F F F F Zn Pd F F F F F F Zn Pd F F F F F F Zn Pd F F F Pt Pt Pt Pt Pt Pt Pt Pt Pt Pt Pt Pt Pt Pt Pt Pt Pt Pt Pt Pt Pt Pt Pt Pt", "substrate_atoms": 48, "positions_from_the_learned_potential_A": [[0.7, 2.52, 7.6], [3.31, 3.33, 8.76], [3.98, 0.67, 8.75], [2.5, 4.96, 9.5], [4.85, 2.31, 9.31], [0.83, 3.96, 9.85], [1.53, 1.28, 9.83], [4.11, 2.07, 11.12], [3.25, 4.76, 11.29], [0.89, 0.15, 12.41], [1.63, 2.87, 12.43], [4.85, 1.85, 12.97], [2.44, 4.52, 13.01], [3.23, 0.83, 13.56], [4.0, 3.56, 13.58], [1.66, 4.28, 14.75], [0.77, 1.62, 14.84], [3.3, 2.34, 16.02], [4.07, 5.07, 16.03], [2.43, 4.05, 16.59], [0.0, 1.38, 16.59], [0.8, 3.04, 17.15], [1.56, 0.42, 17.16], [4.1, 1.15, 18.34], [3.2, 3.83, 18.43], [0.87, 4.55, 19.6], [1.64, 1.94, 19.62], [0.0, 0.92, 20.18], [2.43, 3.59, 20.18], [3.23, 5.25, 20.73], [4.0, 2.63, 20.75], [1.66, 3.36, 21.92], [0.77, 0.7, 22.01], [3.3, 1.42, 23.19], [4.07, 4.15, 23.2], [2.44, 3.13, 23.75], [0.0, 0.46, 23.74], [0.83, 2.1, 24.35], [1.53, 4.8, 24.38], [4.01, 0.22, 25.47], [3.26, 2.9, 25.7], [0.95, 3.57, 26.95], [1.64, 0.88, 26.85], [4.82, 5.22, 27.16], [2.5, 2.52, 27.43], [3.42, 4.12, 28.16], [4.01, 1.43, 28.1], [1.62, 2.13, 29.12], [1.58, 0.28, 42.8], [2.39, 4.29, 40.46], [0.77, 1.62, 38.16], [1.17, 0.26, 35.81], [1.35, 4.26, 33.41], [3.95, 4.31, 31.06], [1.58, 2.95, 42.8], [2.39, 1.62, 40.46], [0.77, 4.29, 38.16], [1.17, 2.95, 35.8], [1.35, 1.6, 33.49], [3.99, 1.63, 31.11], [4.02, 1.62, 42.8], [4.82, 0.28, 40.46], [3.2, 2.95, 38.16], [3.6, 1.61, 35.81], [3.78, 0.27, 33.46], [1.55, 0.3, 31.1], [4.02, 4.29, 42.8], [4.82, 2.95, 40.46], [3.2, 0.28, 38.16], [3.6, 4.28, 35.8], [3.78, 2.94, 33.47], [1.53, 3.0, 31.11]], "relaxed_positions_A": [[0.7, 2.52, 7.6], [3.31, 3.33, 8.76], [3.98, 0.67, 8.75], [2.5, 4.96, 9.5], [4.85, 2.31, 9.31], [0.83, 3.96, 9.85], [1.53, 1.28, 9.83], [4.11, 2.07, 11.12], [3.25, 4.76, 11.29], [0.89, 0.15, 12.41], [1.63, 2.87, 12.43], [4.85, 1.85, 12.97], [2.44, 4.52, 13.01], [3.23, 0.83, 13.56], [4.0, 3.56, 13.58], [1.66, 4.28, 14.75], [0.77, 1.62, 14.84], [3.3, 2.34, 16.02], [4.07, 5.07, 16.03], [2.43, 4.05, 16.59], [0.0, 1.38, 16.59], [0.8, 3.04, 17.15], [1.56, 0.42, 17.16], [4.1, 1.15, 18.34], [3.2, 3.83, 18.43], [0.87, 4.55, 19.6], [1.64, 1.94, 19.62], [0.0, 0.92, 20.18], [2.43, 3.59, 20.18], [3.23, 5.25, 20.73], [4.0, 2.63, 20.75], [1.66, 3.36, 21.92], [0.77, 0.7, 22.01], [3.3, 1.42, 23.19], [4.07, 4.15, 23.2], [2.45, 3.13, 23.8], [-0.01, 0.46, 23.75], [0.81, 2.1, 24.32], [1.54, 4.83, 24.34], [4.02, 0.23, 25.46], [3.25, 2.91, 25.62], [0.9, 3.66, 26.87], [1.58, 0.93, 26.84], [4.78, 5.29, 27.23], [2.46, 2.6, 27.41], [3.39, 4.19, 28.16], [3.96, 1.49, 28.13], [1.54, 2.31, 29.11], [1.65, 0.25, 42.78], [2.45, 4.25, 40.44], [0.83, 1.58, 38.14], [1.24, 0.23, 35.81], [1.36, 4.22, 33.44], [3.9, 4.25, 31.07], [1.65, 2.92, 42.78], [2.45, 1.58, 40.44], [0.83, 4.26, 38.14], [1.23, 2.91, 35.8], [1.37, 1.56, 33.49], [3.94, 1.56, 31.1], [4.08, 1.58, 42.78], [4.88, 0.24, 40.44], [3.26, 2.92, 38.14], [3.67, 1.58, 35.8], [3.8, 0.24, 33.46], [1.49, 0.22, 31.11], [4.08, 4.26, 42.78], [4.88, 2.92, 40.44], [3.26, 0.25, 38.14], [3.66, 4.25, 35.79], [3.8, 2.91, 33.45], [1.5, 2.91, 31.14]], "largest_force_eV_per_A": 0.033}, "notes_on_the_results": {"warnings": ["ZnPdF₆'s bare levels, and so the dipole, are those of its partly filled plane, and may be far from a real surface's. So may the line-up, where the crystals hardly bond.", "The joined cell has rearranged, moving an atom of Pt in Pt by 1.8 Å, and another search could end elsewhere.", "Alone, the slab of Pt has rearranged, moving an atom of Pt by 1.5 Å, much as in the joined cell. Its bare levels are that slab's, and the work is measured against it.", "In the joined cell, through much of the slab of Pt, some distances between neighbours have changed by about 0.4 Å beyond any strain, so it may no longer have the structure that is named."]}, "run_times": ["structure search with the learned potential PET-MAD and D3 (72 atoms): 147 s on 16 vCPUs (Intel Xeon).", "r²SCAN+rVV10 potentials and edges of a bulk crystal in our DFT code (8 atoms): 8 s on 16 vCPUs (AMD EPYC).", "HSE06 band edges of a bulk crystal in our DFT code (8 atoms): 15 s on 16 vCPUs (AMD EPYC).", "r²SCAN+rVV10 relaxation of a slab in our DFT code, 3 runs (24 to 72 atoms): 62 to 236 s each on 16 vCPUs (AMD EPYC).", "r²SCAN+rVV10 single point of a slab in our DFT code, 3 runs (24 to 72 atoms): 35 to 307 s each on 16 vCPUs (AMD EPYC)."]}